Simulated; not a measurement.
{"series": "O replaced by 2 F, on a rearranged form of bare monoclinic ZrO₂(001)", "what_changes": "the coverage", "about": "These values are gathered from the members' own records, and the series may have further members that aren't given here. A pair of members is compared in the methods that have both. The methods disagree on it if two put it in opposite orders, each by more than any stated margin, and it's otherwise too close to tell if one is within that margin. Signs are counted likewise. A percentage is null where the mean size is within the margin. Agreement between methods doesn't show that they're right.", "quantities": [{"quantity": "the mean energy of O(surface) + 2 HF(g) → 2 F(surface) + H₂O(g), in eV", "methods_and_checks": ["r²SCAN+rVV10, on the lowest structures that a search on learned potentials and DFT's relaxations found. A mean or a change counts from the starting surface. RPBE, rev-vdW-DF2 and HSE06 are single points on the r²SCAN+rVV10 structures and lattice, and of those only rev-vdW-DF2 has dispersion. The cell keeps the untreated lattice, so a modified layer can be strained. Energies have no zero-point, thermal or spin–orbit terms, and none is a barrier. These values haven't been checked against measurements. The starting surface is a rearranged form, which a search with nothing added found below the surface as it was first made."], "members": [{"member": "0.9 per nm², or 1/4 for each (1×1) cell of the unreconstructed face", "note": "Back bonds broken in the cell, besides those of the atoms that were exchanged: 1. Added atoms that lie beneath a neighbour: 0. New bonds among the surface's own atoms: 1 Zr–O. A structure with no broken back bond, and no added atom beneath a neighbour, is within 0.01 eV for each added atom, which is too near to rank.", "r²SCAN+rVV10": -3.08, "RPBE": -2.46, "rev-vdW-DF2": -2.82, "HSE06": -2.7}, {"member": "2.8 per nm², or 3/4 for each (1×1) cell of the unreconstructed face", "note": "The added atoms lie on the surface, and break none of its back bonds.", "r²SCAN+rVV10": -2.84, "RPBE": -2.09, "rev-vdW-DF2": -2.53, "HSE06": -2.5}, {"member": "5.6 per nm², or 3/2 for each (1×1) cell of the unreconstructed face", "note": "The added atoms lie on the surface, and break none of its back bonds.", "r²SCAN+rVV10": -2.44, "RPBE": -1.73, "rev-vdW-DF2": -2.15, "HSE06": -2.14}, {"member": "8.4 per nm², or 9/4 for each (1×1) cell of the unreconstructed face", "note": "Back bonds broken in the cell, besides those of the atoms that were exchanged: 1. Added atoms that lie beneath a neighbour: 2.", "r²SCAN+rVV10": -2.13, "RPBE": -1.45, "rev-vdW-DF2": -1.85, "HSE06": -1.82}, {"member": "11.2 per nm², or 3 for each (1×1) cell of the unreconstructed face", "note": "Back bonds broken in the cell, besides those of the atoms that were exchanged: 12. Added atoms that lie beneath a neighbour: 4. Atoms other than H, N, O, S and halogens that lie over 1.2 Å from the starting places that they best match: 8 Zr (up to 2.2 Å). With so many moved, another matching of the atoms could give far fewer broken and new bonds. New bonds among the surface's own atoms: 8 Zr–O.", "r²SCAN+rVV10": -2.02, "RPBE": -1.29, "rev-vdW-DF2": -1.72, "HSE06": -1.68}], "agreement": {"margin": 0.03, "all methods": {"on_each_member's_sign": {"agree": 5, "disagree": 0}, "on_each_pair's_order": {"agree": 10, "disagree": 0}}, "RPBE against r²SCAN+rVV10": {"on_each_member's_sign": {"agree": 5, "disagree": 0}, "on_each_pair's_order": {"agree": 10, "disagree": 0}, "mean_difference": 0.698, "mean_absolute_difference_as_percent_of_the_mean_size": 27.9, "mean_absolute_difference_in_changes_between_members_as_percent_of_their_mean_size": 11.0}, "rev-vdW-DF2 against r²SCAN+rVV10": {"on_each_member's_sign": {"agree": 5, "disagree": 0}, "on_each_pair's_order": {"agree": 10, "disagree": 0}, "mean_difference": 0.288, "mean_absolute_difference_as_percent_of_the_mean_size": 11.5, "mean_absolute_difference_in_changes_between_members_as_percent_of_their_mean_size": 4.2}, "HSE06 against r²SCAN+rVV10": {"on_each_member's_sign": {"agree": 5, "disagree": 0}, "on_each_pair's_order": {"agree": 10, "disagree": 0}, "mean_difference": 0.334, "mean_absolute_difference_as_percent_of_the_mean_size": 13.3, "mean_absolute_difference_in_changes_between_members_as_percent_of_their_mean_size": 6.7}}}, {"quantity": "the rise of the vacuum level over the slab's inside, in eV", "methods_and_checks": [{"for": ["0.9 per nm², or 1/4 for each (1×1) cell of the unreconstructed face", "8.4 per nm², or 9/4 for each (1×1) cell of the unreconstructed face", "11.2 per nm², or 3 for each (1×1) cell of the unreconstructed face"], "about": "r²SCAN+rVV10, on the lowest structures that a search on learned potentials and DFT's relaxations found. A mean or a change counts from the starting surface. RPBE, rev-vdW-DF2 and HSE06 are single points on the r²SCAN+rVV10 structures and lattice, and of those only rev-vdW-DF2 has dispersion. The cell keeps the untreated lattice, so a modified layer can be strained. Energies have no zero-point, thermal or spin–orbit terms, and none is a barrier. These values haven't been checked against measurements. The starting surface is a rearranged form, which a search with nothing added found below the surface as it was first made. A rebuilt layer's shift of levels depends on the structure that its search ended in, which all the methods share. In 76 such layers a second search moved it by a mean 22% (0.24 eV) in r²SCAN+rVV10, and by up to 2 eV, with a change of sign. It moved 78 plain overlayers' shifts by a mean 4%, and seven of those by 0.05 to 0.5 eV."}, {"for": ["2.8 per nm², or 3/4 for each (1×1) cell of the unreconstructed face", "5.6 per nm², or 3/2 for each (1×1) cell of the unreconstructed face"], "about": "r²SCAN+rVV10, on the lowest structures that a search on learned potentials and DFT's relaxations found. A mean or a change counts from the starting surface. RPBE, rev-vdW-DF2 and HSE06 are single points on the r²SCAN+rVV10 structures and lattice, and of those only rev-vdW-DF2 has dispersion. The cell keeps the untreated lattice, so a modified layer can be strained. Energies have no zero-point, thermal or spin–orbit terms, and none is a barrier. These values haven't been checked against measurements. The starting surface is a rearranged form, which a search with nothing added found below the surface as it was first made."}], "members": [{"member": "0.9 per nm², or 1/4 for each (1×1) cell of the unreconstructed face", "r²SCAN+rVV10": -0.08, "RPBE": -0.06, "rev-vdW-DF2": -0.07, "HSE06": -0.09}, {"member": "2.8 per nm², or 3/4 for each (1×1) cell of the unreconstructed face", "r²SCAN+rVV10": 0.04, "RPBE": 0.06, "rev-vdW-DF2": 0.04, "HSE06": 0.03}, {"member": "5.6 per nm², or 3/2 for each (1×1) cell of the unreconstructed face", "r²SCAN+rVV10": 0.79, "RPBE": 0.78, "rev-vdW-DF2": 0.75, "HSE06": 0.84}, {"member": "8.4 per nm², or 9/4 for each (1×1) cell of the unreconstructed face", "r²SCAN+rVV10": 1.37, "RPBE": 1.34, "rev-vdW-DF2": 1.29, "HSE06": 1.46}, {"member": "11.2 per nm², or 3 for each (1×1) cell of the unreconstructed face", "r²SCAN+rVV10": -0.25, "RPBE": -0.17, "rev-vdW-DF2": -0.22, "HSE06": -0.28}], "agreement": {"margin": 0.03, "all methods": {"on_each_member's_sign": {"agree": 4, "disagree": 0, "too_close_to_tell": 1}, "on_each_pair's_order": {"agree": 10, "disagree": 0}}, "RPBE against r²SCAN+rVV10": {"on_each_member's_sign": {"agree": 5, "disagree": 0}, "on_each_pair's_order": {"agree": 10, "disagree": 0}, "mean_difference": 0.016, "mean_absolute_difference_as_percent_of_the_mean_size": 6.3, "mean_absolute_difference_in_changes_between_members_as_percent_of_their_mean_size": 6.1}, "rev-vdW-DF2 against r²SCAN+rVV10": {"on_each_member's_sign": {"agree": 5, "disagree": 0}, "on_each_pair's_order": {"agree": 10, "disagree": 0}, "mean_difference": -0.016, "mean_absolute_difference_as_percent_of_the_mean_size": 6.3, "mean_absolute_difference_in_changes_between_members_as_percent_of_their_mean_size": 6.6}, "HSE06 against r²SCAN+rVV10": {"on_each_member's_sign": {"agree": 4, "disagree": 0, "too_close_to_tell": 1}, "on_each_pair's_order": {"agree": 10, "disagree": 0}, "mean_difference": 0.018, "mean_absolute_difference_as_percent_of_the_mean_size": 7.5, "mean_absolute_difference_in_changes_between_members_as_percent_of_their_mean_size": 7.3}}}, {"quantity": "the energy to take off ZrF₄(g), in eV", "methods_and_checks": ["r²SCAN+rVV10. Each value is one local removal from the lowest structure that a search found, with ligands from within 5 Å. What stays behind was only relaxed, so a value is an upper bound, and can jump by several eV between members with the atom that was within reach and how well its hole heals. All the methods share those structures, so their agreement doesn't make such a jump a trend in etching. None has been checked against a measurement. RPBE, rev-vdW-DF2 and HSE06 are single points on the r²SCAN+rVV10 structures and lattice, and of those only rev-vdW-DF2 has dispersion. The cell keeps the untreated lattice, so a modified layer can be strained. Energies have no zero-point, thermal or spin–orbit terms, and none is a barrier."], "members": [{"member": "2.8 per nm², or 3/4 for each (1×1) cell of the unreconstructed face", "note": "Bonds cut: 4 Zr–O and 6 Zr–F. It had 2 of its 4 ligands, and took 2 from other atoms.", "r²SCAN+rVV10": 6.55, "RPBE": 3.47, "rev-vdW-DF2": 5.58, "HSE06": 5.24}, {"member": "5.6 per nm², or 3/2 for each (1×1) cell of the unreconstructed face", "note": "Bonds cut: 3 Zr–O and 3 Zr–F. It had 4 of its 4 ligands already.", "r²SCAN+rVV10": 4.68, "RPBE": 1.81, "rev-vdW-DF2": 3.83, "HSE06": 3.38}, {"member": "8.4 per nm², or 9/4 for each (1×1) cell of the unreconstructed face", "note": "Bonds cut: 1 Zr–O and 6 Zr–F. It had 4 of its 4 ligands already.", "r²SCAN+rVV10": 3.63, "RPBE": 0.37, "rev-vdW-DF2": 2.71, "HSE06": 2.08}, {"member": "11.2 per nm², or 3 for each (1×1) cell of the unreconstructed face", "note": "Bonds cut: 5 Zr–F and 2 Zr–O. It had 4 of its 4 ligands already.", "r²SCAN+rVV10": 6.07, "RPBE": 2.6, "rev-vdW-DF2": 5.02, "HSE06": 4.64}], "agreement": {"margin": 0.03, "all methods": {"on_each_member's_sign": {"agree": 4, "disagree": 0}, "on_each_pair's_order": {"agree": 6, "disagree": 0}}, "RPBE against r²SCAN+rVV10": {"on_each_member's_sign": {"agree": 4, "disagree": 0}, "on_each_pair's_order": {"agree": 6, "disagree": 0}, "mean_difference": -3.17, "mean_absolute_difference_as_percent_of_the_mean_size": 60.6, "mean_absolute_difference_in_changes_between_members_as_percent_of_their_mean_size": 19.5}, "rev-vdW-DF2 against r²SCAN+rVV10": {"on_each_member's_sign": {"agree": 4, "disagree": 0}, "on_each_pair's_order": {"agree": 6, "disagree": 0}, "mean_difference": -0.948, "mean_absolute_difference_as_percent_of_the_mean_size": 18.1, "mean_absolute_difference_in_changes_between_members_as_percent_of_their_mean_size": 6.4}, "HSE06 against r²SCAN+rVV10": {"on_each_member's_sign": {"agree": 4, "disagree": 0}, "on_each_pair's_order": {"agree": 6, "disagree": 0}, "mean_difference": -1.4, "mean_absolute_difference_as_percent_of_the_mean_size": 26.7, "mean_absolute_difference_in_changes_between_members_as_percent_of_their_mean_size": 8.6}}}]}